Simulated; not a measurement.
{"series": "Single impacts of Ar at 25 eV on Si(111), with one H on each top Si atom, after 5.2 exchanges per nm² of H for Cl, along the normal", "what_changes": "the aim", "about": "These values are gathered from the members' own records, and the series may have further members that aren't given here. A pair of members is compared in the methods that have both. The methods disagree on it if two put it in opposite orders, each by more than any stated margin, and it's otherwise too close to tell if one is within that margin. Signs are counted likewise. A percentage is null where the mean size is within the margin. Agreement between methods doesn't show that they're right.", "quantities": [{"quantity": "the share of its energy that the projectile takes away, in %", "methods_and_checks": ["Each value is from one trajectory of a neutral atom into a slab at rest, by Born–Oppenheimer dynamics in VASP in the functional that is named. It hasn't been checked against measurements. The periodic cells are small, which can change what leaves and the damage. Such cells were tested against much larger ones with Ar, on a learned potential. Where either cell lost an atom off its top, both lost as many in about 70%. The counts of broken bonds differed by 28% of their mean. Bonds are judged by distance."], "members": [{"member": "a point 0.1 Å from the highest Si atom", "note": "In r²SCAN: The Ar is reflected, and keeps 2.17 eV (8.7% of its energy). Knocked off the top: H. Once relaxed, atoms of the slab that have moved by over 1 Å: 1 Si (it began level with the host's top). The furthest move is 4.52 Å. Bonds between its remaining atoms that are broken: 3 Si–Si. New ones: 7 Si–Si (2.38 to 2.73 Å).", "r²SCAN": 8.7}, {"member": "point 1 of an evenly scattered sequence", "note": "In r²SCAN: The Ar is reflected, and keeps 2.02 eV (8.1% of its energy). Knocked off the top: Cl. Once relaxed, the slab's remaining atoms are within 0.1 Å of their places, and no bond between them is broken or new.", "r²SCAN": 8.1, "PBEsol": 7.8, "RPBE": 9.2}]}, {"quantity": "the projectile's greatest depth beneath the host's highest atom, in Å", "methods_and_checks": ["Each value is from one trajectory of a neutral atom into a slab at rest, by Born–Oppenheimer dynamics in VASP in the functional that is named. It hasn't been checked against measurements."], "members": [{"member": "a point 0.1 Å from the highest Si atom", "r²SCAN": 0.08}, {"member": "point 1 of an evenly scattered sequence", "r²SCAN": -0.92, "PBEsol": -0.84, "RPBE": -0.94}]}, {"quantity": "the greatest kinetic energy of any of the slab's atoms, in eV", "methods_and_checks": ["Each value is from one trajectory of a neutral atom into a slab at rest, by Born–Oppenheimer dynamics in VASP in the functional that is named. It hasn't been checked against measurements."], "members": [{"member": "a point 0.1 Å from the highest Si atom", "r²SCAN": 7.11}, {"member": "point 1 of an evenly scattered sequence", "r²SCAN": 8.05, "PBEsol": 8.13, "RPBE": 8.02}]}, {"quantity": "the potential energy at the step with the greatest force on the projectile, in eV", "methods_and_checks": ["Single points in VASP on structures from one r²SCAN trajectory for each member, counted from the slab at rest and the projectile far away. All the methods share those structures, and what an impact leaves is partly chance, so their agreement doesn't make a jump between members a trend. No such energy has been checked against a measurement."], "members": [{"member": "a point 0.1 Å from the highest Si atom", "r²SCAN": 7.42, "r²SCAN+rVV10": 7.29, "PBEsol": 7.03, "RPBE": 7.66}, {"member": "point 1 of an evenly scattered sequence", "r²SCAN": 8.06, "r²SCAN+rVV10": 7.94, "PBEsol": 7.45, "RPBE": 8.21}], "agreement": {"margin": 0.2, "all methods": {"on_each_member's_sign": {"agree": 2, "disagree": 0}, "on_each_pair's_order": {"agree": 1, "disagree": 0}}, "r²SCAN+rVV10 against r²SCAN": {"on_each_member's_sign": {"agree": 2, "disagree": 0}, "on_each_pair's_order": {"agree": 1, "disagree": 0}, "mean_difference": -0.125, "mean_absolute_difference_as_percent_of_the_mean_size": 1.6, "mean_absolute_difference_in_changes_between_members_as_percent_of_their_mean_size": 1.6}, "PBEsol against r²SCAN": {"on_each_member's_sign": {"agree": 2, "disagree": 0}, "on_each_pair's_order": {"agree": 1, "disagree": 0}, "mean_difference": -0.5, "mean_absolute_difference_as_percent_of_the_mean_size": 6.5, "mean_absolute_difference_in_changes_between_members_as_percent_of_their_mean_size": 34.4}, "RPBE against r²SCAN": {"on_each_member's_sign": {"agree": 2, "disagree": 0}, "on_each_pair's_order": {"agree": 1, "disagree": 0}, "mean_difference": 0.195, "mean_absolute_difference_as_percent_of_the_mean_size": 2.5, "mean_absolute_difference_in_changes_between_members_as_percent_of_their_mean_size": 14.1}}}, {"quantity": "the lasting energy of the relaxed slab and of all that left it, in eV", "methods_and_checks": ["Single points in VASP on structures from one r²SCAN trajectory for each member, counted from the slab at rest and the projectile far away. All the methods share those structures, and what an impact leaves is partly chance, so their agreement doesn't make a jump between members a trend. No such energy has been checked against a measurement. The periodic cells are small, which can change what leaves and the damage. Such cells were tested against much larger ones with Ar, on a learned potential. Where either cell lost an atom off its top, both lost as many in about 70%. The counts of broken bonds differed by 28% of their mean. Bonds are judged by distance."], "members": [{"member": "a point 0.1 Å from the highest Si atom", "note": "One k-point couples the damage to its periodic images, so each method's value includes +0.11 eV, by which a shifted 2×2 mesh changes r²SCAN's on the same structures.", "r²SCAN": 9.24, "r²SCAN+rVV10": 9.19, "PBEsol": 7.96, "RPBE": 8.25}, {"member": "point 1 of an evenly scattered sequence", "note": "One k-point couples the damage to its periodic images, so each method's value includes +0.00 eV, by which a shifted 2×2 mesh changes r²SCAN's on the same structures.", "r²SCAN": 4.1, "r²SCAN+rVV10": 4.23, "PBEsol": 4.33, "RPBE": 3.73}], "agreement": {"margin": 0.3, "all methods": {"on_each_member's_sign": {"agree": 2, "disagree": 0}, "on_each_pair's_order": {"agree": 1, "disagree": 0}}, "r²SCAN+rVV10 against r²SCAN": {"on_each_member's_sign": {"agree": 2, "disagree": 0}, "on_each_pair's_order": {"agree": 1, "disagree": 0}, "mean_difference": 0.04, "mean_absolute_difference_as_percent_of_the_mean_size": 1.3, "mean_absolute_difference_in_changes_between_members_as_percent_of_their_mean_size": 3.5}, "PBEsol against r²SCAN": {"on_each_member's_sign": {"agree": 2, "disagree": 0}, "on_each_pair's_order": {"agree": 1, "disagree": 0}, "mean_difference": -0.525, "mean_absolute_difference_as_percent_of_the_mean_size": 11.3, "mean_absolute_difference_in_changes_between_members_as_percent_of_their_mean_size": 29.4}, "RPBE against r²SCAN": {"on_each_member's_sign": {"agree": 2, "disagree": 0}, "on_each_pair's_order": {"agree": 1, "disagree": 0}, "mean_difference": -0.68, "mean_absolute_difference_as_percent_of_the_mean_size": 10.2, "mean_absolute_difference_in_changes_between_members_as_percent_of_their_mean_size": 12.1}}}]}